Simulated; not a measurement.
{"formula": "Y3PO3", "space_group": "C2/m", "property": "a calculation that gave no result", "of": {"calculation": "a search for hops corrected by DFT", "settings": {"ion": "O", "by": "interstitial", "directions": 1}}, "method": {"name": "a search for hops corrected by DFT, for the crystal as relaxed in r²SCAN", "program": "UPET 0.3.1, and the DFT code"}, "notes": ["The remaining notes are on the crystal's structure and ground state.", "The gap in r²SCAN is typically 20 to 30% too narrow, by our tests."], "structure": {"cell": {"a": 12.798, "b": 3.699, "c": 11.544, "beta": 118.67}, "sites": [["Y", "4i", 0.1129, 0, 0.4425], ["Y", "4i", 0.1256, 0, 0.8896], ["Y", "4i", 0.3299, 0, 0.785], ["P", "4i", 0.3815, 0, 0.316], ["O", "4i", 0.0675, 0, 0.201], ["O", "4i", 0.3104, 0, 0.5883], ["O", "4i", 0.3357, 0, 0.9853]], "relaxed_in": "r²SCAN", "starting_structure": "a guess, made by putting other elements into a known structure and scaling its cell"}, "ground_state": {"method": "r²SCAN", "program": "dft", "energy_above_hull_meV_per_atom": 99, "magnetic_order": "none"}, "notes_on_the_results": {"notes": ["No barrier is given for interstitial O, since one candidate hop's saddle wasn't reached or wasn't sought, and the learned potential's rough energy halfway along it, 1.48 eV in this supercell, leaves open that this hop gives a lower path, once 0.89 eV is allowed for that energy's error. The search ran in the learned potential PET-MAD, in a supercell of 70 atoms that repeats every 11.2 Å, with the crystal's lattice held. The interstitial is made by adding O²⁻, against a uniform background charge. As the potential relaxes it in this supercell, without DFT, the interstitial can rest in several forms. Form A is at (0.20, 0.50, 0.79), with 1 P at 1.82 Å and 4 Y at 2.51 Å. Form B, which is 0.33 eV higher, is at (0.50, 0.28, 0.00), with 4 Y at 2.31 Å and 4 O at 2.58 Å. Form C, which is 0.52 eV higher, is at (0.47, 0.00, 0.29), with 1 P at 1.73 Å and 4 Y at 2.51 to 2.61 Å. Form D, which is 0.60 eV higher, is at (0.54, 0.50, 0.04), with 4 Y at 2.18 to 2.40 Å and 3 O at 2.35 to 2.73 Å. In r²SCAN, form B is the lowest, and form D is 0.27 eV higher and form A is 1.24 eV higher. As DFT relaxed form A, an atom moved 0.9 Å, so its energy may be another form's. Energies are counted from the interstitial's lowest form, and the potential's values, in the same supercell, are in brackets. Those values, all of the potential's other figures below and the lengths of the hops come from structures that the potential relaxed and DFT didn't. The potential's figures are counted from its own lowest form, which it puts 0.33 eV below the one that is lowest in r²SCAN. The interstitial's hops calculated in r²SCAN are one from form B to form D, of 0.94 Å, with its saddle at 0.30 eV (0.65); one from form B to form B, of 2.11 Å along b, at 0.58 eV (1.02). The potential's own energies, on structures that it relaxed and DFT didn't, give 1.02 eV in this supercell. Taken as they stand, DFT's give a path along b at 0.58 eV. That figure is at best an upper limit, and doesn't count as a value. The potential's own figures are also in doubt, since the interstitial's forms shift against each other by 0.35 eV between supercells of 70 and 280 atoms. Within one search, any second potential only recalculates the energies, with no atom moved, and its figures aren't given here."]}, "run_times": {"this_calculation": ["The learned potential PET-MAD, relaxations and nudged elastic bands for an interstitial's hops, then single points of the smaller cell in PET-OMat (71 atoms, at least 31 paths, minima and saddles relaxed again with 281 atoms): 4.2 h on 16 vCPUs (AMD EPYC).", "The learned potential PET-MAD, finite-difference Hessian to precondition DFT's steps, 5 runs (71 atoms): 52 to 65 s each on 4 vCPUs, summing to 4.6 min.", "r²SCAN single point, 19 runs (71 atoms, 1 k-point, charged cell): 15 to 39 s each on 4 vCPUs (Intel Xeon), summing to 6.9 min.", "Together these used 68 vCPU-hours."]}}